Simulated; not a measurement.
{"property": "cleavage with guests", "host": "Cu", "host_structure": "fcc", "plane": "(1 1 1)", "guest": "Y on Cu sites", "coverage": "4.52 per nm², which is 1 in 4 of the plane's own cells", "series": ["The cleavage of fcc Cu on (1 1 1), with guests on Cu sites, 1 in 4 cells", "The cleavage of fcc Cu on (1 1 1), with Y on Cu sites"], "definition": "The guests lie in an ordered sheet at the cut. The work of separation is the energy to part the crystal at a cut, per unit area, and so is the sum of the two new faces' energies. The rigid one moves the two sides apart with no atom relaxed, and the traction is its slope with the opening. The relaxed work's change for each guest is the guest's energy on the new face less that in the crystal, which is the segregation energy in Rice and Wang's theory of embrittlement. A negative one weakens the crystal. The number of guests is fixed, as in a fast fracture, and every cell is neutral. The relaxed work takes them from their lowest form in the crystal to their lowest on a face, and the rigid one parts the crystal as it has relaxed around them. The rigid values are those of one cut. The cut one layer further along, or one that leaves the guests on the other half, can be weaker. Other defects of the same atoms in the crystal, such as an interstitial guest beside a vacancy, weren't searched, and may be lower. The z axis is the plane's normal, so a slab's upper face is (1 1 1).", "method": "r²SCAN in VASP 6.6.1 (a patched build), on 28 sites that are 14.4 Å thick, in a cell of 5.05 × 5.05 Å at 60°, with about 12.5 Å of vacuum once they're apart. The learned potential PET-MAD ranked the plane's cuts, of which r²SCAN's lowest was taken, and searched the clean faces for a reconstruction in this cell. It then relaxed the guest from the faces' outermost Cu sites, and from each sort of Cu site in the crystal, in 22 relaxations. r²SCAN relaxed the lowest forms, and every value and structure here is DFT's. In the crystal the plane's lattice and the cell's lean were held, and its height relaxed on the coarser mesh, so the traction at no opening isn't quite zero. Moments were tried with the guest in the crystal and on a face. Proposed forms in which a layer peels off, or a whole dense plane of a clean face slides onto other sites, were left out, since in a metastable crystal they begin another phase. The slab's middle, with 4 of its atoms, was held as in the crystal. The rest was relaxed on 36 k-points, and the energy is on 108 k-points, with Methfessel–Paxton smearing of 0.3 eV and, where its faces differ, a dipole correction. A relaxation had that only if the slab has a gap and its two vacuum levels differ by over 1 eV. The closed cell has the same points in the plane, and its cut was opened by lengthening its third vector, with fewer points along that as it opens, which can move the curve's tail by up to 3% of the work. All values are from plane waves to 600 eV and the PAW datasets Cu_GW and Y_sv. Stresses were corrected for the basis's Pulay stress. The clean cells were run without spin. PBEsol, RPBE and r²SCAN+rVV10 repeated the key energies, and the traction at r²SCAN's peak, as single points on its structures, strained to their own lattices, but for r²SCAN+rVV10, which is on r²SCAN's. The other functionals had the starting moments of r²SCAN's magnetic states, and tried no others. Bader's charges are from critic2. Neighbours are listed out to 3.08 Å, or to 1.22 times the nearest one's distance if that is more, and gaps are those on the k-mesh. There is no spin–orbit coupling, zero-point motion or temperature.", "known_errors": "On the cases calculated so far, the main method missed its check against published measurements, most of them taken from abstracts or at second hand: against solutes' measured enthalpies of segregation to elements' surfaces, the sign was right in 63 of 69. The size was off by 85% (0.33 eV) at the median of 30, and typically 1.7 times the measured one, and the order was right in 87% of the pairs whose measurements differ by over 30%. In a few tests, a finer k-mesh, a thicker slab or single points in a second code, our DFT code, moved a guest's change in the relaxed work by about 0.01 eV, or under 1% of its cell's work. A harder search of 9 random cases moved none by over 0.01 eV. Those forms are included, but a face, or a guest on a site, may have a lower one too. The changes in the rigid work and the traction depend far more on the guest's form, and on how it lies to the cut: with N in AlN, two equally low forms give the first as 0.0 and −1.0 eV. ", "agreement_on_that_change": "The methods agree on the sign. They span 0.89 eV, or 45% of their mean size.", "change_in_the_relaxed_work_percent": {"r2SCAN": -47.8, "PBEsol": -45.8, "RPBE": -43.0, "r2SCAN+rVV10": -44.5}, "change_in_the_rigid_work_eV_per_guest": {"RPBE": -0.9}, "change_in_the_peak_traction_percent": {"r2SCAN": -52.7, "PBEsol": -50.2, "RPBE": -48.5, "r2SCAN+rVV10": -50.9}, "agreement_on_the_traction's_change": "The methods agree on the sign. They span 4.2 percentage points, or 8% of their mean size.", "relaxed_work_of_separation_J_per_m2": {"with_guests": {"r2SCAN": 1.641, "PBEsol": 1.781, "RPBE": 1.267}, "clean": {"r2SCAN": 3.14, "PBEsol": 3.29, "RPBE": 2.22, "r2SCAN+rVV10": 3.72}}, "peak_traction_GPa": {"with_guests": {"r2SCAN": 10.5, "PBEsol": 11.8, "RPBE": 8.93, "r2SCAN+rVV10": 11.8}, "clean": {"r2SCAN": 22.2, "PBEsol": 23.7, "RPBE": 17.3, "r2SCAN+rVV10": 24.0}}, "cut": {"bonds_broken_in_the_cell": "12 Cu–Cu of 2.53 Å", "outermost_atoms": "4 Cu on both faces", "gap_between_its_atomic_planes_ang": 2.06}, "perfect_crystal_r2SCAN": {"space_group": "Fm-3m (225)", "conventional_cell_to_which_the_indices_refer": {"a_ang": 3.573}, "atoms": [{"element": "Cu", "neighbours_ang": "12 Cu at 2.527", "bader_charge_e": 0.0}]}, "guest_in_the_crystal_r2SCAN": {"distance_from_the_cut's_middle_ang": 0.43, "neighbours_ang": "1 Cu at 2.499, 6 Cu at 2.745", "bader_charge_e": 1.6, "expansion_along_the_normal_ang": 1.1, "starts_on_the_coarser_mesh": [{"start": "one of the search's", "energy_eV": 0.26, "distance_from_the_cut's_middle_ang": 1.16, "neighbours_ang": "6 Cu at 2.527, 6 Cu at 2.754"}, {"start": "one of the search's", "ended": "as the one given"}], "structure": {"cell_ang": [[5.053, 0.0, 0.0], [2.527, 4.376, 0.0], [-2.527, -1.459, 15.538]], "atoms_ang": ["Cu 1.256 1.963 1.336", "Cu 2.480 1.213 3.678", "Cu 3.782 1.961 5.704", "Cu 5.048 2.687 7.754", "Cu 6.309 3.413 9.824", "Cu 7.592 4.148 11.878", "Cu 2.524 4.156 1.331", "Cu 3.782 3.473 3.681", "Cu 5.057 4.143 5.690", "Cu 6.309 4.871 7.753", "Cu 7.574 5.601 9.806", "Cu 8.836 6.305 11.879", "Cu 10.107 7.049 13.874", "Cu 3.782 1.971 1.907", "Cu 5.085 1.213 3.678", "Cu 6.309 1.973 5.691", "Cu 7.570 2.687 7.754", "Cu 8.836 3.418 9.808", "Cu 10.079 4.148 11.878", "Cu 11.363 4.870 13.871", "Cu 5.041 4.156 1.331", "Cu 6.309 3.423 3.484", "Cu 7.562 4.143 5.690", "Cu 8.836 4.874 7.749", "Cu 10.098 5.601 9.806", "Cu 11.363 6.325 11.844", "Cu 12.618 7.049 13.874", "Y 8.836 4.866 14.945"]}}, "guest_on_a_face_r2SCAN": {"face": "upper", "height_over_the_host's_outermost_atom_ang": 1.14, "neighbours_ang": "6 Cu at 2.771", "bader_charge_e": 1.55, "work_function_eV": {"upper_face": 2.25, "lower_face": 4.85}, "starts_on_the_coarser_mesh": [{"start": "one of the search's", "ended": "as the one given"}], "structure": {"cell_ang": [[5.053, 0.0, 0.0], [2.527, 4.376, 0.0], [0.0, 0.0, 24.9]], "atoms_ang": ["Cu 1.264 0.730 6.288", "Cu 2.527 1.460 8.331", "Cu 3.790 2.189 10.385", "Cu 5.054 2.918 12.439", "Cu 6.317 3.648 14.517", "Cu 7.602 4.389 16.571", "Cu 2.527 2.918 6.286", "Cu 3.790 3.647 8.331", "Cu 5.054 4.377 10.383", "Cu 6.317 5.107 12.439", "Cu 7.581 5.835 14.497", "Cu 8.844 6.541 16.571", "Cu 10.116 7.290 18.561", "Cu 3.790 0.731 6.286", "Cu 5.053 1.460 8.331", "Cu 6.317 2.189 10.383", "Cu 7.581 2.918 12.439", "Cu 8.844 3.649 14.497", "Cu 10.086 4.389 16.571", "Cu 11.371 5.117 18.561", "Cu 5.053 2.918 6.286", "Cu 6.317 3.648 8.331", "Cu 7.581 4.377 10.383", "Cu 8.844 5.107 12.439", "Cu 10.106 5.835 14.497", "Cu 11.371 6.565 16.526", "Cu 12.625 7.290 18.561", "Y 8.844 5.107 19.700"]}}, "clean_slab_r2SCAN": {"work_function_eV": 4.85, "largest_move_from_the_crystal's_sites_ang": 0.03}, "rigid_opening_with_guests_r2SCAN": {"columns": ["opening_ang", "energy_J_per_m2", "traction_GPa"], "rows": ["0 | 0.0 | 0.24", "0.25 | 0.119 | 8.12", "0.45 | 0.306 | 10.3", "0.58 | 0.442 | 10.5", "0.65 | 0.515 | 10.5", "0.9 | 0.768 | 9.71", "1.4 | 1.193 | 7.24", "2.2 | 1.626 | 3.79", "apart | 2.102 | –"]}, "rigid_opening_clean_r2SCAN": {"columns": ["opening_ang", "energy_J_per_m2", "traction_GPa"], "rows": ["0 | 0.0 | -0.19", "0.25 | 0.274 | 18.7", "0.45 | 0.694 | 22.2", "0.65 | 1.133 | 21.2", "0.9 | 1.622 | 17.8", "1.4 | 2.318 | 10.5", "2.2 | 2.866 | 4.09", "apart | 3.148 | –"]}, "run_times": ["r²SCAN relaxation of the crystal, in VASP (1 atoms): 227 s on 16 vCPUs (AMD EPYC).", "a search of cuts and their faces on the learned potential PET-MAD (7 atoms): 66 s on 16 vCPUs (Intel Xeon).", "r²SCAN relaxation of a slab, in VASP (7 atoms): 104 s on 16 vCPUs (AMD EPYC).", "r²SCAN relaxation of a slab, from a shake, in VASP (7 atoms): 236 s on 16 vCPUs (AMD EPYC).", "a search of faces in a wider cell on the learned potential PET-MAD (28 atoms): 185 s on 16 vCPUs (AMD EPYC).", "r²SCAN relaxation of a slab, in VASP, 2 runs (28 atoms): 208 to 419 s each on 32 vCPUs (AMD EPYC, Intel Xeon).", "r²SCAN relaxation of a slab, from a shake, in VASP (28 atoms): 1,334 s on 32 vCPUs (AMD EPYC).", "a search of a guest's sites on the learned potential PET-MAD (28 atoms): 174 s on 16 vCPUs (AMD EPYC).", "r²SCAN single point of the closed cell, in VASP, 3 runs (28 atoms): 262 to 2,667 s each on 32 vCPUs (AMD EPYC, Intel Xeon).", "r²SCAN single point of a slab, in VASP, 4 runs (28 atoms): 342 to 8,956 s each on 32 vCPUs (AMD EPYC).", "r²SCAN single point of a partly opened cut, in VASP, 13 runs (28 atoms): 322 to 1,594 s each on 32 vCPUs (AMD EPYC, Intel Xeon).", "PBEsol relaxation of the crystal, in VASP (1 atoms): 38 s on 16 vCPUs (AMD EPYC).", "PBEsol single point of the closed cell, in VASP, 2 runs (28 atoms): 480 to 1,816 s each on 32 vCPUs (AMD EPYC).", "PBEsol single point of a slab, in VASP, 4 runs (28 atoms): 281 to 782 s each on 32 vCPUs (AMD EPYC).", "PBEsol single point of a partly opened cut, in VASP, 2 runs (28 atoms): 206 to 793 s each on 32 vCPUs (AMD EPYC).", "RPBE relaxation of the crystal, in VASP (1 atoms): 43 s on 16 vCPUs (AMD EPYC).", "RPBE single point of the closed cell, in VASP, 2 runs (28 atoms): 441 to 927 s each on 32 vCPUs (AMD EPYC, Intel Xeon).", "RPBE single point of a slab, in VASP, 4 runs (28 atoms): 289 to 1,182 s each on 32 vCPUs (AMD EPYC, Intel Xeon).", "RPBE single point of a partly opened cut, in VASP, 2 runs (28 atoms): 268 to 1,371 s each on 32 vCPUs (AMD EPYC, Intel Xeon).", "r²SCAN+rVV10 single point of the closed cell, in VASP, 2 runs (28 atoms): 982 to 1,873 s each on 32 vCPUs (AMD EPYC).", "r²SCAN+rVV10 single point of a slab, in VASP, 4 runs (28 atoms): 476 to 3,191 s each on 32 vCPUs (AMD EPYC, Intel Xeon).", "r²SCAN+rVV10 single point of a partly opened cut, in VASP, 2 runs (28 atoms): 475 to 1,577 s each on 32 vCPUs (AMD EPYC).", "r²SCAN trial of moments, in VASP, 2 runs (28 atoms): 830 to 2,813 s each on 32 vCPUs (AMD EPYC).", "r²SCAN relaxation of the crystal with its guest, in VASP, 2 runs (28 atoms): 1,002 to 1,790 s each on 32 vCPUs (AMD EPYC)."]}